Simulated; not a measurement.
{"formula": "Ba3AsAt2", "space_group": "C2/m", "property": "orbital make-up of the electronic states", "method": {"name": "r²SCAN+rVV10, with Löwdin's projections of the states", "program": "our DFT code", "known_error": "In our tests on 61 crystals, our DFT code and VASP agreed within 0.05 eV on a centre and 1 point on a share nine times in ten, but another choice of orbitals often changes a share by 10 to 60% of itself, and typically moves a centre by 0.1 eV, or by 0.3 for an early metal's d and 0.7 for a metal's p."}, "notes": ["Our DFT code projects the states on free atoms' orbitals, made orthogonal by Löwdin's method, and our own script averages over energy, so counts and shares are approximate.", "A shell's centre is the mean energy of the middle 80% of its filled states, over all its element's atoms, and its marks are the means around their 10% and 90% points. Its count includes its share of the bonds, so a formally empty shell has one too.", "Energies are from the Fermi level, and states are counted down to −17 eV. A shell may have gaps between its marks, so its centre is a mean and needn't be a level. Weight in a distant band can pull a mark far out, and the centre too.", "Densities of states are of both spins, and are converged to about 5%, except beside narrow peaks and in dips. Those at the Fermi level are averaged over about 0.1 eV, so beside a steep edge they take in its tail.", "The rest of the states lies in shells that aren't named, such as most elements' outer s, or in no orbital, as between the atoms. Most metals' empty p shells aren't projected on, so their neighbours' counts and shares take in part of that weight.", "The empty d shell of Ba is projected on for the shares, and not for the counts.", "The d shell of Ba is wide enough to take in part of the neighbours' states, so its weight at the Fermi level can be too high.", "These states are calculated without spin–orbit coupling, which would split At 6p and Ba 5p.", "The remaining notes are on the crystal's structure and ground state.", "Nearly all the compounds of At from which the hull is built are copies of like elements' compounds, so a missing competing phase is likelier than usual.", "Spin–orbit coupling, left out unless a result names it, is strong in At. In our r²SCAN tests it raised four astatides' formation energies by 0.2 eV per At atom, lowered KAtF₄'s by as much, and narrowed the astatides' gaps by up to 0.9 eV."], "structure": {"cell": {"a": 8.499, "b": 14.657, "c": 8.722, "beta": 108.78}, "sites": [["Ba", "4i", 0.2924, 0, 0.7902], ["Ba", "8j", 0.2454, 0.3189, 0.7817], ["As", "4g", 0, 0.3314, 0], ["At", "2a", 0, 0, 0], ["At", "2d", 0, 0.5, 0.5], ["At", "4h", 0, 0.1549, 0.5]], "relaxed_in": "r²SCAN+rVV10", "starting_structure": "a guess, made by putting other elements into another crystal's structure, with its cell estimated from like compounds, by learned potentials and a fit to DFT's volumes"}, "values": {"filled_shells": {"Ba 5p": {"electrons_per_atom": 5.9, "centre_eV": -14.94, "lower_mark_eV": -15.2, "upper_mark_eV": -14.8}, "As 4s": {"electrons_per_atom": 1.8, "centre_eV": -10.23, "lower_mark_eV": -11.4, "upper_mark_eV": -10.2}, "As 4p": {"electrons_per_atom": 5.0, "centre_eV": -2.31, "lower_mark_eV": -2.8, "upper_mark_eV": -2.1}, "At 6p": {"electrons_per_atom": 5.7, "centre_eV": -5.2, "lower_mark_eV": null, "upper_mark_eV": -4.7}}, "states_at_the_fermi_level_per_eV_per_atom": 0.48, "mean_states_per_eV_per_atom_in_ranges_from_the_fermi_level": {"−1.5 to 0 eV": 0.11, "−0.3 to 0 eV": 0.36, "0 to 0.3 eV": 0.6, "0 to 1.5 eV": 0.82}, "shares_at_the_fermi_level_percent": {"Ba 5d": 84, "At 6p": 2, "As 4p": 2, "the rest": 11}, "states_at_the_fermi_level_per_eV_per_atom_of_its_element": {"Ba 5d": 0.81, "As 4s": 0.013, "As 4p": 0.057, "At 6p": 0.034}}, "ground_state": {"method": "r²SCAN+rVV10", "program": "our DFT code", "energy_above_hull_meV_per_atom": 0, "magnetic_order": "none"}, "notes_on_the_results": {"notes": ["Part of At 6p lies far down, among the s bands, which pull its lower mark down to −5.7 eV, so that isn't given as a value.", "Within 1.5 eV of the Fermi level the density of states, per eV and atom and averaged over about 0.1 eV, is highest (1.11) at the upper end of that range. Unaveraged, it is under 0.002, as in a gap or a very light band, from about −1.99 to −0.69 eV."]}, "run_times": {"this_property": ["Our DFT code, r²SCAN+rVV10 single point with density of states, 2 runs (12 atoms, 5×5×5 k-mesh, 800-point k-mesh for the density of states): 1.9 to 4.0 min each on 16 vCPUs (Intel Xeon).", "Of these, the runs added for the analysis of the shells (methods run: r²SCAN+rVV10) used 63 vCPU-minutes.", "Of these, the runs added for the analysis of the Fermi level (methods run: r²SCAN+rVV10) used 31 vCPU-minutes.", "A calculation may also rest on runs that weren't added for it."]}}